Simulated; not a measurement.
{"formula": "Na4SrSi2Te6", "space_group": "C2", "property": "effective masses", "method": {"name": "r²SCAN+rVV10 without spin–orbit coupling or phonons, as the bare bands' conductivity masses, averaged over each edge's carriers at 300 K", "program": "The DFT code and BoltzTraP2 26.3.1", "known_error": "In our tests against HSE06 with spin–orbit coupling, r²SCAN's mean masses were 8% off for the electrons of 12 semiconductors and 13% off for the holes of nine, which were mostly too light."}, "notes": ["A carrier's mass is the harmonic mean over directions.", "The distance to the next band is the least at one k-point, among the states within 0.1 eV of the edge.", "Spin–orbit coupling on its heavy atoms can change the masses markedly.", "Coordinates of k are in the reciprocal axes of the conventional cell.", "The remaining notes are on the crystal's structure and ground state.", "The gap in r²SCAN+rVV10 is typically 20 to 30% too narrow, by our tests.", "With spin–orbit coupling a gap in r²SCAN+rVV10 is usually too narrow, so it needn't be nearer the real one than the gap without."], "values": {"electron_mass_mₑ": 0.53, "electron_masses_by_direction_mₑ": {"along b": 0.4, "at 8° from a": 0.48, "at 8° from the normal to the ab plane": 0.91}, "electron_density_of_states_mass_mₑ": 0.83, "effective_density_of_conduction_states_at_300_K_per_cm3": 1.9e+19, "conduction_bottom_at": "near k = (0.63, 0, 0)", "distance_to_the_next_conduction_band_eV": 0.15, "hole_mass_mₑ": 1.9, "hole_masses_by_direction_mₑ": {"along b": 1.4, "at 4° from the normal to the bc plane": 1.7, "at 4° from c": 3.5}, "hole_density_of_states_mass_mₑ": 2.8, "effective_density_of_valence_states_at_300_K_per_cm3": 1.2e+20, "valence_top_at": "near k = (0.34, 1, −0.25)", "distance_to_the_next_valence_band_eV": 0.05}, "structure": {"cell": {"a": 7.644, "b": 13.218, "c": 8.387, "beta": 107.73}, "sites": [["Na", "2a", 0, 0, 0], ["Na", "2a", 0, 0.3257, 0], ["Na", "2a", 0, 0.6621, 0], ["Na", "2b", 0, 0.83, 0.5], ["Sr", "2b", 0, 0.1632, 0.5], ["Si", "4c", 0.048, 0.4958, 0.6475], ["Te", "4c", 0.2316, 0.492, 0.255], ["Te", "4c", 0.2315, 0.6548, 0.7456], ["Te", "4c", 0.244, 0.3417, 0.748]], "relaxed_in": "r²SCAN+rVV10", "starting_structure": "a guess, made by putting other elements into another crystal's structure, and relaxing or resizing it with learned potentials"}, "ground_state": {"method": "r²SCAN+rVV10", "program": "dft", "energy_above_hull_meV_per_atom": 0, "magnetic_order": "none"}, "run_times": {"this_property": ["r²SCAN+rVV10 single point with band energies, 5 runs (13 atoms, 3×3×3 k-mesh): from 15 s (bands at 268 k-points) to 54 s (bands at 320 k-points) on 16 vCPUs, summing to 2.9 min.", "r²SCAN+rVV10 single point with band energies (13 atoms, 3×3×3 k-mesh, bands at 2 k-points): 20 s on 4 vCPUs (Intel Xeon).", "BoltzTraP2, band interpolation and Boltzmann transport (13 atoms, 6 bands, 542 irreducible k-points): 7 s on 4 vCPUs (AMD EPYC).", "Together these used 49 vCPU-minutes."]}}